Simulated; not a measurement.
{"material": "P3₂21 SiO₂(01-11) on P6₃mc CdSe(11-20)", "family": "junctions of semiconductors and insulators", "design": {"substrate": "CdSe", "film": "SiO2", "fit": 1}, "method": "One abrupt interface between two stoichiometric slabs in vacuum, at 0 K, with the film strained to the substrate. Indices are on the axes of each space group's standard setting. Each crystal was relaxed beforehand in r²SCAN+rVV10 in VASP. The learned potential PET-MAD ranked its faces and endings, and with D3 chose the arrangement, and but for magnetic metals and some other magnets set the film's thinning and inner displacements and each slab's far face, which DFT holds as they are. r²SCAN+rVV10 in our DFT code (PAW, 480 eV, dipole correction) relaxed up to 6 Å on each side of the interface, and the same atoms of each slab alone, for up to three pairs of endings. The values are those of the pair with the highest work of separation less the cost of its two cuts, which is the potential's less what the bare slabs gain in DFT. Band edges are those of the unstrained bulk crystals in HSE06, plus any spin–orbit shift from r²SCAN in VASP, lined up by the atoms' potentials in each slab's middle, and followed to the interface along any field there.", "check_against_measurements": {"summary": "The valence offsets were compared with published measurements on 103 pairs, whatever face was measured, and the conduction offsets on 40, many of them derived from measured gaps. They were 0.91 and 0.93 eV off (root mean square). Half of the valence offsets were within 0.38 eV, but 19 missed by over 1 eV, and the worst by 3.9 eV. Sorted afterwards, those with a face that is said to be made neutral by a partly filled plane, or with a warning of a field, did no better than predicting no change, and those with a gap of over 6 eV were about 1.2 eV off. The work and the dipole are unchecked. About a fifth of the library was added after this comparison: most of its magnets, ordered alloys and semimetals, every crystal of over 24 atoms, and those with Pr, Nd or a noble gas.", "properties": {"valence offset": {"bar": "missed, with a mean error in a change of 0.92 eV, against a bar of 0.35 and 1.76 for predicting no change", "least_change_taken_as_resolved": "0.95 eV"}, "conduction offset": {"bar": "missed, with a mean error in a change of 0.70 eV, against a bar of 0.35 and 1.42 for predicting no change", "least_change_taken_as_resolved": "0.95 eV"}}}, "warnings": ["Nothing tests how far the two crystals would react in time, or whether this interface could be grown. Other faces, endings or oxygen contents can give very different values."], "caution": "Some of these results are doubtful; see the notes after them.", "substrate": {"formula": "CdSe", "space_group": "P6_3mc", "lattice_lengths_A": [4.328, 4.328, 7.049], "face": "(11-20)", "cells_in_the_ending": 1, "outer_planes_before_relaxing": "Cd₂Se₂, Cd₂Se₂ at 2.2 Å", "on_the_relaxed_bare_face": "each element's outermost atom lies at a depth of 0.0 Å for Se and 0.7 Å for Cd", "hse06_gap_eV": 1.46, "r2scan_rvv10_gap_without_spin_orbit_coupling_eV": 1.08, "spin_orbit_coupling_included": true, "bare_ionisation_energy_eV": 6.15, "bare_electron_affinity_eV": 4.69}, "film": {"formula": "SiO2", "space_group": "P3_221", "lattice_lengths_A": [4.874, 4.874, 5.383], "face": "(01-11)", "cells_in_the_ending": 1, "outer_planes_before_relaxing": "O, SiO at 0.9 Å, SiO₂ at 1.3 Å, SiO at 1.7 Å", "on_the_relaxed_bare_face": "each element's outermost atom lies at a depth of 0.0 Å for O and 1.0 Å for Si", "note": "The lattice lengths are the unstrained crystal's, and the bare levels the strained film's.", "hse06_gap_eV": 7.86, "r2scan_rvv10_gap_without_spin_orbit_coupling_eV": 6.59, "spin_orbit_coupling_included": false, "bare_ionisation_energy_eV": 9.16, "bare_electron_affinity_eV": 1.3}, "fit": "3 cells of SiO₂(01-11) on 2 of CdSe(11-20), with [1-101] along [1-101], in 105.7 Å² and 250 atoms; the film is strained by +3.0% and +2.5% in the plane and −0.9% along its normal", "values": {"valence_offset_eV": -2.91, "conduction_offset_eV": 3.5, "work_of_separation_J_per_m2": 0.17, "shortest_distance_across_A": 2.08, "interface_dipole_eV": 0.1, "alignment": "straddling (type I), with the lower conduction edge in CdSe and the higher valence edge in CdSe"}, "standard_errors": {"valence_offset_eV": 0.12, "conduction_offset_eV": 0.12, "interface_dipole_eV": 0.12}, "definitions": {"valence_offset_eV": "The film's valence edge less the substrate's.", "conduction_offset_eV": "The film's conduction edge less the substrate's.", "work_of_separation_J_per_m2": "The energy to part the interface into two relaxed slabs, with the film still strained.", "shortest_distance_across_A": "The shortest distance between an atom of the substrate and one of the film.", "interface_dipole_eV": "How far joining raises the film's levels against the substrate's, from where a common vacuum level puts them.", "standard_errors": "Rough allowances for tied endings, a field in a slab, charge in r²SCAN's bands or a semimetal's gap on the k-mesh. They aren't statistical, and leave out the method's own error."}, "search": ["the learned potential PET-MAD, with D3's dispersion, relaxed 32 placings, and has a work of separation of 1.05 J/m² for this one", "CdSe ends, before relaxing and in one cell of its face, in Cd₂Se₂, Cd₂Se₂ at 2.2 Å", "SiO₂ ends, before relaxing and in one cell of its face, in O, SiO at 0.9 Å, SiO₂ at 1.3 Å, SiO at 1.7 Å", "SiO₂ is chiral, and the search may have laid it in either hand"], "other_endings": [], "bonding": "shortest distance across 2.08 Å (O–Cd, the film's atom first); contacts within 1.17 times their covalent radii and 0.7 Å of both atoms' shortest: O–Cd 4.7 per nm² at 2.08–2.45 Å, Si–Se 2.8 per nm² at 2.26–2.34 Å", "structure": {"cell_A": [[7.049, 7.497, 0.0], [-7.049, 7.497, 0.0], [0.0, 0.0, 56.0]], "symbols": "Cd Cd Se Se Cd Cd Se Se Cd Cd Se Se Cd Cd Se Se Cd Cd Se Se Cd Cd Se Se Cd Cd Se Se Cd Cd Se Se Cd Cd Se Se Cd Cd Se Se Cd Cd Se Se Cd Cd Se Se Cd Cd Se Se Cd Cd Se Se Cd Cd Se Se Cd Cd Se Se Cd Cd Se Se Cd Cd Se Se Cd Cd Se Se Cd Cd Se Se Cd Cd Se Se Cd Cd Se Se O Si O O Si O O Si O O Si O O Si O O Si O O Si O O Si O O Si O O Si O O Si O O Si O O Si O O Si O O Si O O Si O O Si O O Si O O Si O O Si O O Si O O Si O O Si O O Si O O Si O O Si O O Si O O Si O O Si O O Si O O Si O O Si O O Si O O Si O O Si O O Si O O Si O O Si O O Si O O Si O O Si O O Si O O Si O O Si O O Si O O Si O O Si O O Si O O Si O O Si O O Si O O Si O O Si O O Si O", "substrate_atoms": 88, "positions_from_the_learned_potential_A": [[-0.38, 12.06, 7.77], [-3.91, 10.42, 7.77], [4.26, 5.13, 7.07], [0.74, 2.36, 7.07], [-0.02, 8.74, 9.32], [3.5, 6.25, 9.31], [-2.7, 8.77, 9.41], [0.82, 6.22, 9.41], [-0.03, 12.48, 11.59], [-3.56, 10.01, 11.59], [4.36, 5.01, 11.52], [0.84, 2.48, 11.52], [-0.0, 8.75, 13.71], [3.52, 6.25, 13.71], [-2.65, 8.75, 13.71], [0.87, 6.25, 13.71], [-0.0, 12.5, 15.87], [-3.53, 10.0, 15.87], [4.39, 5.0, 15.87], [0.87, 2.5, 15.87], [-0.0, 8.75, 18.04], [3.52, 6.25, 18.04], [-2.65, 8.75, 18.04], [0.87, 6.25, 18.04], [-0.0, 12.5, 20.2], [-3.53, 10.0, 20.2], [4.39, 5.0, 20.2], [0.87, 2.5, 20.2], [-0.0, 8.75, 22.37], [3.52, 6.25, 22.37], [-2.65, 8.75, 22.37], [0.87, 6.25, 22.37], [0.05, 12.57, 24.6], [-3.41, 9.99, 24.55], [4.43, 5.02, 24.55], [1.0, 2.44, 24.52], [0.1, 8.43, 26.43], [3.15, 6.62, 26.24], [-2.41, 9.0, 26.79], [0.67, 5.86, 26.7], [0.54, 11.7, 28.67], [-2.87, 11.26, 28.49], [4.01, 6.47, 28.74], [1.91, 2.51, 28.76], [-0.38, 4.56, 7.77], [3.14, 10.42, 7.77], [-2.79, 5.13, 7.07], [0.74, 9.86, 7.07], [-0.02, 1.24, 9.32], [-3.55, 6.25, 9.31], [4.35, 8.77, 9.41], [0.82, 13.71, 9.41], [-0.03, 4.98, 11.59], [3.49, 10.01, 11.59], [-2.69, 5.01, 11.52], [0.84, 9.98, 11.52], [-0.0, 1.25, 13.71], [-3.53, 6.25, 13.71], [4.39, 8.75, 13.71], [0.87, 13.74, 13.71], [-0.0, 5.0, 15.87], [3.52, 10.0, 15.87], [-2.65, 5.0, 15.87], [0.87, 10.0, 15.87], [-0.0, 1.25, 18.04], [-3.53, 6.25, 18.04], [4.39, 8.75, 18.04], [0.87, 13.74, 18.04], [-0.0, 5.0, 20.2], [3.52, 10.0, 20.2], [-2.65, 5.0, 20.2], [0.87, 10.0, 20.2], [-0.0, 1.25, 22.37], [-3.53, 6.25, 22.37], [4.39, 8.75, 22.37], [0.87, 13.74, 22.37], [-0.12, 4.85, 24.41], [3.51, 10.25, 24.41], [-2.73, 5.23, 24.67], [0.9, 10.04, 24.45], [0.36, 1.22, 26.8], [-3.51, 6.58, 26.97], [4.8, 8.74, 26.11], [0.9, 13.64, 26.9], [-0.28, 5.16, 29.16], [3.99, 9.46, 28.48], [-3.03, 4.67, 28.9], [1.38, 9.35, 28.44], [5.87, 6.99, 48.93], [0.88, 6.5, 46.92], [3.89, 8.7, 48.03], [1.85, 5.46, 47.62], [5.25, 7.78, 47.77], [1.43, 7.97, 47.1], [-0.68, 11.32, 47.0], [2.61, 9.08, 47.2], [4.75, 6.88, 46.44], [3.03, 9.37, 45.64], [5.12, 6.71, 44.91], [1.13, 6.2, 44.99], [-0.77, 13.08, 44.69], [2.57, 5.33, 44.48], [5.7, 8.04, 44.2], [3.74, 6.36, 44.1], [-0.28, 11.69, 44.06], [2.24, 9.39, 43.23], [0.03, 11.89, 42.5], [2.5, 9.25, 41.64], [5.52, 6.26, 41.48], [3.69, 8.19, 41.38], [-0.21, 12.84, 41.22], [2.94, 5.69, 41.05], [1.11, 8.77, 40.96], [4.13, 6.75, 40.79], [-0.44, 11.89, 39.94], [4.4, 6.89, 39.2], [-0.19, 11.75, 38.35], [2.84, 8.76, 38.18], [1.01, 5.69, 38.09], [4.16, 7.84, 37.93], [0.25, 13.19, 37.76], [-1.58, 11.27, 37.67], [1.45, 9.25, 37.5], [3.92, 6.89, 36.65], [1.71, 9.39, 35.91], [4.21, 6.69, 35.06], [0.15, 11.14, 34.82], [-1.69, 13.07, 34.83], [1.48, 5.35, 34.62], [4.7, 8.08, 34.42], [2.81, 6.24, 34.37], [-1.24, 11.65, 34.18], [1.53, 9.31, 33.34], [-0.98, 11.75, 32.6], [1.54, 9.19, 31.73], [4.5, 6.05, 31.61], [2.58, 7.98, 31.32], [-1.22, 12.63, 31.27], [1.94, 5.47, 31.03], [0.12, 13.55, 31.07], [3.16, 6.54, 30.84], [-1.28, 11.69, 29.96], [-1.18, 9.49, 48.93], [0.88, 1.51, 46.92], [-3.16, 11.2, 48.03], [-5.19, 7.96, 47.62], [-1.8, 10.28, 47.77], [1.43, 2.97, 47.1], [-0.68, 6.32, 47.0], [2.61, 4.09, 47.2], [-2.29, 9.38, 46.44], [3.03, 4.37, 45.64], [-1.93, 9.21, 44.91], [-5.92, 8.7, 44.99], [-0.77, 8.08, 44.69], [-4.48, 7.83, 44.48], [-1.35, 10.53, 44.2], [-3.31, 8.86, 44.1], [-0.28, 6.7, 44.06], [2.24, 4.39, 43.23], [0.03, 6.89, 42.5], [2.5, 4.26, 41.64], [-1.53, 8.76, 41.48], [-3.36, 10.69, 41.38], [-0.21, 7.84, 41.22], [-4.11, 8.19, 41.05], [1.11, 3.77, 40.96], [-2.91, 9.25, 40.79], [-0.44, 6.89, 39.94], [-2.65, 9.39, 39.2], [-0.19, 6.76, 38.35], [2.84, 3.76, 38.18], [-6.04, 8.19, 38.09], [-2.89, 10.34, 37.93], [0.25, 8.19, 37.76], [-1.58, 6.27, 37.67], [1.45, 4.26, 37.5], [-3.12, 9.39, 36.65], [1.71, 4.39, 35.91], [-2.88, 9.2, 35.06], [0.17, 6.3, 34.66], [-1.69, 8.13, 34.85], [-5.59, 7.84, 34.65], [-2.45, 10.61, 34.42], [-4.25, 8.71, 34.36], [-1.28, 6.77, 34.07], [1.26, 4.34, 33.37], [-1.31, 7.06, 32.48], [1.48, 4.12, 31.81], [-2.63, 8.77, 30.83], [2.62, 2.98, 31.65], [-1.2, 7.92, 31.08], [-5.17, 7.98, 31.11], [0.01, 9.0, 31.32], [-4.18, 9.17, 30.72], [-0.92, 7.02, 29.83], [-1.18, 4.49, 48.93], [0.88, 11.5, 46.92], [-3.16, 6.2, 48.03], [1.85, 10.46, 47.62], [-1.8, 5.28, 47.77], [1.43, 12.97, 47.1], [-0.68, 1.32, 47.0], [-4.44, 6.58, 47.2], [-2.29, 4.38, 46.44], [-4.01, 6.87, 45.64], [-1.93, 4.21, 44.91], [1.13, 11.2, 44.99], [-0.77, 3.08, 44.69], [2.57, 10.33, 44.48], [-1.35, 5.54, 44.2], [-3.31, 3.86, 44.1], [-0.28, 1.7, 44.06], [-4.81, 6.89, 43.23], [0.03, 1.89, 42.5], [-4.55, 6.76, 41.64], [-1.53, 3.76, 41.48], [-3.36, 5.69, 41.38], [-0.21, 2.85, 41.22], [2.94, 10.69, 41.05], [1.11, 13.76, 40.96], [-2.91, 4.26, 40.79], [-0.44, 1.89, 39.94], [-2.65, 4.39, 39.2], [-0.19, 1.76, 38.35], [-4.21, 6.26, 38.18], [1.01, 10.69, 38.09], [-2.89, 5.34, 37.93], [0.25, 3.19, 37.76], [5.47, 8.77, 37.67], [-5.6, 6.75, 37.5], [-3.12, 4.39, 36.65], [-5.34, 6.89, 35.91], [-2.86, 4.24, 35.06], [0.18, 1.3, 34.96], [-1.73, 3.11, 34.82], [1.53, 10.31, 34.61], [-2.38, 5.63, 34.41], [2.77, 11.32, 34.4], [-1.21, 1.71, 34.22], [-5.93, 6.89, 33.38], [-0.86, 1.84, 32.65], [-5.62, 6.62, 31.84], [-2.44, 3.75, 31.84], [-4.38, 5.59, 31.7], [-1.24, 2.72, 31.35], [2.14, 10.6, 31.12], [0.05, 3.77, 31.1], [-3.76, 4.25, 31.08], [-1.57, 1.91, 30.05]], "relaxed_positions_A": [[-0.38, 12.06, 7.77], [-3.91, 10.42, 7.77], [4.26, 5.13, 7.07], [0.74, 2.36, 7.07], [-0.02, 8.74, 9.32], [3.5, 6.25, 9.31], [-2.7, 8.77, 9.41], [0.82, 6.22, 9.41], [-0.03, 12.48, 11.59], [-3.56, 10.01, 11.59], [4.36, 5.01, 11.52], [0.84, 2.48, 11.52], [-0.0, 8.75, 13.71], [3.52, 6.25, 13.71], [-2.65, 8.75, 13.71], [0.87, 6.25, 13.71], [-0.0, 12.5, 15.87], [-3.53, 10.0, 15.87], [4.39, 5.0, 15.87], [0.87, 2.5, 15.87], [-0.0, 8.75, 18.04], [3.52, 6.25, 18.04], [-2.65, 8.75, 18.04], [0.87, 6.25, 18.04], [-0.0, 12.5, 20.2], [-3.53, 10.0, 20.2], [4.39, 5.0, 20.2], [0.87, 2.5, 20.2], [-0.0, 8.75, 22.37], [3.52, 6.25, 22.37], [-2.65, 8.75, 22.37], [0.87, 6.25, 22.37], [0.04, 12.58, 24.6], [-3.41, 10.0, 24.54], [4.42, 5.04, 24.57], [1.0, 2.41, 24.53], [0.1, 8.43, 26.41], [3.14, 6.65, 26.25], [-2.41, 9.0, 26.78], [0.67, 5.84, 26.68], [0.56, 11.68, 28.68], [-2.84, 11.24, 28.46], [4.01, 6.46, 28.74], [1.9, 2.54, 28.77], [-0.38, 4.56, 7.77], [3.14, 10.42, 7.77], [-2.79, 5.13, 7.07], [0.74, 9.86, 7.07], [-0.02, 1.24, 9.32], [-3.55, 6.25, 9.31], [4.35, 8.77, 9.41], [0.82, 13.71, 9.41], [-0.03, 4.98, 11.59], [3.49, 10.01, 11.59], [-2.69, 5.01, 11.52], [0.84, 9.98, 11.52], [-0.0, 1.25, 13.71], [-3.53, 6.25, 13.71], [4.39, 8.75, 13.71], [0.87, 13.74, 13.71], [-0.0, 5.0, 15.87], [3.52, 10.0, 15.87], [-2.65, 5.0, 15.87], [0.87, 10.0, 15.87], [-0.0, 1.25, 18.04], [-3.53, 6.25, 18.04], [4.39, 8.75, 18.04], [0.87, 13.74, 18.04], [-0.0, 5.0, 20.2], [3.52, 10.0, 20.2], [-2.65, 5.0, 20.2], [0.87, 10.0, 20.2], [-0.0, 1.25, 22.37], [-3.53, 6.25, 22.37], [4.39, 8.75, 22.37], [0.87, 13.74, 22.37], [-0.1, 4.82, 24.39], [3.51, 10.25, 24.4], [-2.71, 5.23, 24.66], [0.89, 10.05, 24.45], [0.34, 1.23, 26.85], [-3.53, 6.57, 26.9], [4.81, 8.75, 26.11], [0.89, 13.64, 26.92], [-0.28, 5.16, 29.12], [3.98, 9.49, 28.48], [-3.06, 4.69, 28.92], [1.37, 9.3, 28.46], [5.87, 6.99, 48.92], [0.87, 6.51, 46.92], [3.89, 8.7, 48.03], [1.85, 5.46, 47.62], [5.24, 7.78, 47.77], [1.42, 7.98, 47.1], [-0.69, 11.32, 46.99], [2.6, 9.09, 47.19], [4.75, 6.89, 46.44], [3.03, 9.37, 45.64], [5.11, 6.71, 44.91], [1.13, 6.21, 44.98], [-0.78, 13.08, 44.69], [2.56, 5.34, 44.47], [5.69, 8.04, 44.2], [3.73, 6.37, 44.09], [-0.29, 11.7, 44.06], [2.24, 9.39, 43.23], [0.03, 11.89, 42.49], [2.49, 9.26, 41.64], [5.52, 6.26, 41.47], [3.68, 8.2, 41.38], [-0.21, 12.85, 41.22], [2.93, 5.7, 41.05], [1.1, 8.77, 40.96], [4.13, 6.76, 40.79], [-0.45, 11.89, 39.94], [4.39, 6.9, 39.2], [-0.19, 11.76, 38.35], [2.83, 8.76, 38.18], [1.0, 5.7, 38.09], [4.15, 7.85, 37.92], [0.25, 13.2, 37.75], [-1.58, 11.27, 37.67], [1.44, 9.26, 37.5], [3.92, 6.89, 36.65], [1.71, 9.39, 35.91], [4.21, 6.69, 35.06], [0.15, 11.15, 34.83], [-1.69, 13.07, 34.84], [1.47, 5.35, 34.61], [4.7, 8.08, 34.42], [2.81, 6.24, 34.38], [-1.24, 11.66, 34.18], [1.52, 9.31, 33.34], [-0.96, 11.77, 32.6], [1.54, 9.18, 31.73], [4.49, 6.03, 31.62], [2.59, 7.97, 31.34], [-1.22, 12.63, 31.26], [1.95, 5.47, 31.04], [0.11, 13.57, 31.07], [3.16, 6.54, 30.83], [-1.27, 11.68, 29.96], [-1.18, 9.49, 48.92], [0.87, 1.51, 46.92], [-3.16, 11.2, 48.03], [-5.2, 7.96, 47.62], [-1.8, 10.28, 47.77], [1.42, 2.98, 47.1], [-0.69, 6.32, 46.99], [2.6, 4.09, 47.19], [-2.3, 9.39, 46.44], [3.03, 4.38, 45.64], [-1.94, 9.21, 44.91], [-5.92, 8.71, 44.98], [-0.78, 8.08, 44.69], [-4.49, 7.84, 44.47], [-1.36, 10.54, 44.2], [-3.32, 8.87, 44.09], [-0.29, 6.7, 44.06], [2.24, 4.39, 43.23], [0.03, 6.9, 42.49], [2.49, 4.26, 41.64], [-1.53, 8.76, 41.47], [-3.36, 10.7, 41.38], [-0.21, 7.85, 41.22], [-4.12, 8.2, 41.05], [1.1, 3.77, 40.96], [-2.92, 9.26, 40.79], [-0.45, 6.89, 39.94], [-2.66, 9.39, 39.2], [-0.19, 6.76, 38.35], [2.83, 3.77, 38.18], [-6.05, 8.2, 38.09], [-2.9, 10.35, 37.92], [0.25, 8.2, 37.75], [-1.58, 6.27, 37.67], [1.44, 4.26, 37.5], [-3.13, 9.39, 36.65], [1.71, 4.4, 35.91], [-2.88, 9.2, 35.06], [0.17, 6.31, 34.68], [-1.7, 8.12, 34.87], [-5.6, 7.85, 34.64], [-2.44, 10.61, 34.42], [-4.26, 8.71, 34.36], [-1.28, 6.77, 34.08], [1.25, 4.35, 33.37], [-1.31, 7.07, 32.5], [1.47, 4.12, 31.8], [-2.63, 8.77, 30.84], [2.61, 2.97, 31.68], [-1.21, 7.92, 31.08], [-5.16, 7.97, 31.1], [0.0, 8.99, 31.32], [-4.18, 9.18, 30.71], [-0.94, 6.99, 29.85], [-1.18, 4.49, 48.92], [0.87, 11.51, 46.92], [-3.16, 6.21, 48.03], [1.85, 10.46, 47.62], [-1.8, 5.28, 47.77], [1.42, 12.97, 47.1], [-0.69, 1.33, 46.99], [-4.45, 6.59, 47.19], [-2.3, 4.39, 46.44], [-4.02, 6.88, 45.64], [-1.94, 4.21, 44.91], [1.13, 11.2, 44.98], [-0.78, 3.08, 44.69], [2.56, 10.34, 44.47], [-1.36, 5.54, 44.2], [-3.32, 3.87, 44.09], [-0.29, 1.7, 44.06], [-4.81, 6.89, 43.23], [0.03, 1.9, 42.49], [-4.56, 6.76, 41.64], [-1.53, 3.77, 41.47], [-3.36, 5.7, 41.38], [-0.21, 2.85, 41.22], [2.93, 10.7, 41.05], [1.1, 13.77, 40.96], [-2.92, 4.26, 40.79], [-0.45, 1.89, 39.94], [-2.66, 4.4, 39.2], [-0.19, 1.76, 38.35], [-4.22, 6.26, 38.18], [1.0, 10.7, 38.09], [-2.9, 5.35, 37.92], [0.25, 3.2, 37.75], [5.46, 8.77, 37.67], [-5.6, 6.76, 37.5], [-3.13, 4.39, 36.65], [-5.34, 6.9, 35.91], [-2.87, 4.24, 35.05], [0.18, 1.3, 34.97], [-1.74, 3.1, 34.84], [1.52, 10.31, 34.6], [-2.37, 5.63, 34.41], [2.76, 11.33, 34.4], [-1.2, 1.71, 34.22], [-5.94, 6.91, 33.38], [-0.85, 1.85, 32.65], [-5.62, 6.62, 31.83], [-2.45, 3.74, 31.86], [-4.39, 5.58, 31.73], [-1.25, 2.73, 31.35], [2.13, 10.6, 31.13], [0.04, 3.77, 31.1], [-3.77, 4.25, 31.08], [-1.58, 1.92, 30.05]], "largest_force_eV_per_A": 0.017}, "notes_on_the_results": {"warnings": ["The slab of SiO₂ carries a field, by which its levels are put 0.79 eV higher at the interface than in its middle. The values are less sure for that.", "Alone, the slab of SiO₂ has states deep in its gap, as a face that isn't fully reconstructed does. Its bare levels, the dipole and the work may therefore be far from a real surface's, and so may the line-up where the crystals hardly bond.", "The joined cell has rearranged, moving an atom of Se in CdSe by 1.5 Å, and another search could end elsewhere.", "Alone, the slab of SiO₂ has rearranged, moving an atom of O by 1.9 Å. Its bare levels are that slab's, and the work is measured against it."]}, "run_times": ["structure search with the learned potential PET-MAD and D3 (250 atoms): 1,045 s on 16 vCPUs (AMD EPYC).", "r²SCAN+rVV10 potentials and edges of a bulk crystal in our DFT code, 2 runs (4 to 9 atoms): 6 to 8 s each on 16 vCPUs (AMD EPYC).", "HSE06 band edges of a bulk crystal in our DFT code, 2 runs (4 to 9 atoms): 16 to 26 s each on 16 vCPUs (AMD EPYC, Intel Xeon).", "r²SCAN+rVV10 relaxation of a slab in our DFT code, 3 runs (88 to 250 atoms): 57 to 1,215 s each on 16 vCPUs (AMD EPYC).", "r²SCAN+rVV10 single point of a slab in our DFT code, 3 runs (88 to 250 atoms): 43 to 305 s each on 16 vCPUs (AMD EPYC)."]}